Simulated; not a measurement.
{"material": "ZrO2 with Ge on 12.5% of the cation sites, as a (111) film at -2% biaxial strain", "wanted": "its permittivity, stiffness and piezoelectric constants", "method": "Plane-wave PAW r²SCAN+rVV10 relaxations, in a cell of 96 sites, from starts that the learned potential PET-MAD proposed.", "no_result": "No stress-free polar phase was found for this composition, so there was no plane from which to strain a film.", "run_times": ["one phase's search with PET-MAD, and its r²SCAN+rVV10 relaxations, 3 runs (96 atoms): 393 to 583 s each on 4 vCPUs (AMD EPYC).", "one phase's search with PET-MAD, and its r²SCAN+rVV10 relaxations, 3 runs (96 atoms): 311 to 517 s each on 8 vCPUs (AMD EPYC)."]}